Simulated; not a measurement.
{"formula": "BaLa2MnSe5", "space_group": "I4/mcm", "property": "orbital make-up of the electronic states", "method": {"name": "r²SCAN+rVV10, with Löwdin's projections of the states", "program": "our DFT code", "known_error": "In our tests on 61 crystals, our DFT code and VASP agreed within 0.05 eV on a centre and 1 point on a share nine times in ten, but another choice of orbitals often changes a share by 10 to 60% of itself, and typically moves a centre by 0.1 eV, or by 0.3 for an early metal's d and 0.7 for a metal's p."}, "notes": ["Our DFT code projects the states on free atoms' orbitals, made orthogonal by Löwdin's method, and our own script averages over energy, so counts and shares are approximate.", "A shell's centre is the mean energy of the middle 80% of its filled states, over all its element's atoms, and its marks are the means around their 10% and 90% points. Its count includes its share of the bonds, so a formally empty shell has one too.", "Energies are from the valence-band top, and states are counted down to −12 eV, or −17 for Ba 5p, La 5d and Se 4p. A shell may have gaps between its marks, so its centre is a mean and needn't be a level. Weight in a distant band can pull a mark far out, and the centre too.", "The shares of the highest filled and the lowest empty state are means over any states that are degenerate with them. Those within 0.3 eV can differ, since a flatter band nearby can outweigh that state.", "The rest of the states lies in shells that aren't named, such as most elements' outer s, or in no orbital, as between the atoms. Most metals' empty p shells aren't projected on, so their neighbours' counts and shares take in part of that weight.", "The empty d shell of Ba is projected on for the shares, and not for the counts.", "The d shells of Ba and La are wide enough to take in part of the neighbours' states, so their weight in the filled states can be too high.", "The f shell of La is empty in the free atom, so its count is mixed in from other states, and its weight in the filled states depends much on the projection.", "r²SCAN puts the empty f levels of La too low, so their share of the lowest empty states can be too high.", "These states are calculated without spin–orbit coupling, which would split Ba 5p and Se 4p.", "The remaining notes are on the crystal's structure and ground state.", "Without a U, the gap in r²SCAN+rVV10 of a compound with moments on an open d shell can be several times too narrow.", "r²SCAN+rVV10 can choose the wrong magnetic order, or give one to a crystal that really has none."], "structure": {"cell": {"a": 8.274, "c": 14.383}, "sites": [["Ba", "4a", 0, 0, 0.25], ["La", "8h", 0.1591, 0.6591, 0], ["Mn", "4b", 0, 0.5, 0.25], ["Se", "4c", 0, 0, 0], ["Se", "16l", 0.1545, 0.6545, 0.3642]], "relaxed_in": "r²SCAN+rVV10", "starting_structure": "a guess, made by putting other elements into another crystal's structure, and relaxing or resizing it with learned potentials"}, "values": {"filled_shells": {"Ba 5p": {"electrons_per_atom": 6.0, "centre_eV": -12.98, "lower_mark_eV": -13.3, "upper_mark_eV": -12.1}, "La 5d": {"electrons_per_atom": 1.8, "centre_eV": null, "lower_mark_eV": null, "upper_mark_eV": -1.1}, "La 4f": {"electrons_per_atom": 0.2, "centre_eV": -1.51, "lower_mark_eV": -3.1, "upper_mark_eV": -0.4}, "Mn 3d": {"electrons_per_atom": 5.4, "centre_eV": -2.7, "lower_mark_eV": -3.8, "upper_mark_eV": -0.7}, "Se 4p": {"electrons_per_atom": 4.9, "centre_eV": -2.26, "lower_mark_eV": -3.8, "upper_mark_eV": -0.7}}, "shares_within_0.3_eV_of_the_valence_band_top_percent": {"Se 4p": 69, "Mn 3d": 18, "La 5d": 4, "Ba 5d": 2, "La 4f": 2, "the rest": 3}, "shares_within_0.3_eV_of_the_conduction_band_bottom_percent": {"La 5d": 74, "La 4f": 9, "Ba 5d": 4, "Se 4p": 3, "Mn 3d": 3, "the rest": 7}, "shares_of_the_highest_filled_state_percent": {"Se 4p": 97, "La 4f": 1, "the rest": 1}, "shares_of_the_lowest_empty_state_percent": {"La 5d": 76, "La 4f": 6, "Ba 5d": 5, "Mn 3d": 4, "the rest": 8}}, "ground_state": {"method": "r²SCAN+rVV10", "program": "our DFT code", "energy_above_hull_meV_per_atom": 0, "magnetic_order": "antiferromagnetic"}, "notes_on_the_results": {"notes": ["Part of La 5d lies far down, among the s bands, which pull its lower mark down to −11.6 eV, and can pull its centre too, which comes out at −3.42 eV, so neither is given as a value.", "The highest energy at which Ba 5p holds most of the states is −12.87 eV, with no empty range between that and the next filled states."]}, "run_times": {"this_property": ["Our DFT code, r²SCAN+rVV10 single point with density of states, 2 runs (18 atoms, 4×4×4 k-mesh, 8×8×8 k-mesh for the density of states, spin-polarised): 2.5 to 2.7 min each on 16 vCPUs (AMD EPYC).", "Of these, the runs added for the analysis of the shells (methods run: r²SCAN+rVV10) used 40 vCPU-minutes.", "Of these, the runs added for the analysis of the band edges (methods run: r²SCAN+rVV10) used 43 vCPU-minutes.", "A calculation may also rest on runs that weren't added for it."]}}